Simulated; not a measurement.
{"reaction": "Mo(C6H6)(CO)2 + Si2H6 → Mo(C6H6)(SiH3)2(CO)2", "what": "Oxidative addition in the gas: the metal inserts into the Si–SiH3 bond of Si2H6.", "abbreviations": {"C6H6": "benzene, C6H6"}, "about": "One reaction of two uncharged molecules in the gas. The first is a precursor for atomic layer or chemical vapour deposition, a fragment of one or the product of its earlier exchanges, and the other a co-reactant, etchant, by-product or radical that it may meet. Such reactions run where doses overlap, and are only analogues of those on a surface. The reaction was listed by rule, so the same pair may react faster in another way, and its molecules may never have been made. Each is taken as a monomer, though some, such as BH3 and many of Al's, dimerise. Formulas show which atoms are joined, and no multiple bonds.", "method": {"program": "PySCF 2.15.1, in Gaussian basis sets with density fitting. Elements beyond Kr have scalar-relativistic core potentials, and lighter ones no relativity.", "search": "The learned potential OrbMol-v2 searched each molecule's shapes, conformers and spins. It sought the path from random guesses with the bonds half made, and by drawing the free molecules together, and followed each saddle down on both sides. Isomers of one complex are taken to interconvert freely.", "structures": "The lowest few forms of each molecule and the lowest path's saddles were relaxed in ωB97X-D3(BJ), in def2-TZVP with def2-SVP on C and H. So were that path's intermediates, and the reactants' complex and the deepest one where the potential binds them by over 34 kJ/mol, in one whole spin. That functional also gave the harmonic vibrations (by finite differences), the dipoles, the Mayer bond orders and the Hirshfeld charges, whose free atoms are spherical, spin-restricted Hartree–Fock ones.", "energies": "Single points on those structures in def2-TZVPD, with no counterpoise correction. ωB97M-V is the main method, and each molecule has the spin that is lowest in it. Open shells are unrestricted, and so is a singlet saddle, pair's complex or molecule with a partly filled d shell, where ωB97X-D3(BJ) finds that lower. Those states were tested for stability only in that functional, from which the others start. The d⁰ molecules of Cr, Ru and Os were tested too, unless a doubt says otherwise, but are taken as open shells only where all four functionals prefer that by 8 kJ/mol or more, since exact exchange favours it. Other singlet molecules are restricted and untested. r²SCAN has no exact exchange, and usually puts barriers too low. Spin–orbit coupling is left out, but for the levels of free O, OH and halogen atoms, which are from separate first-order PBE0 runs in our DFT code.", "thermal_terms": "Ideal gases at 1 bar, of rigid rotors with unscaled harmonic vibrations, each in one conformer. The entropy of modes under about 100 cm⁻¹ is damped by Grimme's formula. All the methods share these terms.", "rates": "Transition-state theory from the free reactants over each saddle, with Eckart's tunnelling. That is in series with their meeting, as hard spheres 5 Å across, and with the products' parting, by detailed balance with such a meeting (or for a single product, with its falling apart at kT/h). They're forward rates, in the limit of high pressure, with any complex in a steady state. An error of 10 kJ/mol changes one eightfold at 300 °C. The shared entropies' error can be tenfold too, and isn't in the spread."}, "known_errors": ["Against measurements on small molecules, ωB97M-V missed three of our five marks. Its reaction enthalpies are off by 7 kJ/mol on average (8%) in 27 cases with no transition metal, which passed, and by 20 (24%) in 14 with one, which missed. Its 16 rates of abstraction are off threefold on average, which passed. Its 12 other rates are off twentyfold, and their changes between like cases by 106%, which missed. The worst are its only two of transition metals: Ti(NMe2)4 with NH3 is ten million times too slow, for no known reason, and Fe(CO)4 with H2, which changes spin, 20,000 times too fast. Its 20 activation energies are off by 7 kJ/mol (42%), which missed. In that order CCSD(T), which lacks that Ti case, is off by 6%, 16%, elevenfold, eightfold and 21%. Four more cases have no calculated rate. Nearly all the rates are of silanes and germanes, and none is of Mo, W, Ru, Rh or Ir, nor of an exchange between centres, a silylation, an addition to an oxo or a transfer of O.", "In 47 random cases with a rate, most of them small, a separate search from other random starts gave one over ten times higher in 1 (2%), by 300,000 times, and over ten times lower in 2.", "DFT refines only the potential's lowest saddle for a stage, unless that fails. "], "molecules": {"Mo(C6H6)(CO)2": {"spin": "singlet", "charges_e": ["Mo +0.32"], "dipole_D": 3.94, "symmetry_number": 1}, "Si2H6": {"spin": "singlet", "reacting_bonds": ["Si–Si 2.33 Å, order 0.95"], "charges_e": ["Si +0.20"], "dipole_D": 0.0, "symmetry_number": 6}, "Mo(C6H6)(SiH3)2(CO)2": {"spin": "singlet", "reacting_bonds": ["Mo–Si 2.52 Å, order 0.81"], "charges_e": ["Mo +0.20"], "dipole_D": 6.86, "symmetry_number": 2}}, "the_parted_bond_in_the_product": "Si–Si 4.60 Å, order 0.00", "reaction_enthalpy_at_298_K_kJ_mol": {"ωB97M-V": -178.7, "PW6B95-D3(BJ)": -171.5, "PBE0-D3(BJ)": -179.3, "r²SCAN-D4": -173.1, "range": "7.8 kJ/mol, 4% of their mean size", "signs": "agree"}, "of_which_zero_point_kJ_mol": 10.4, "reaction_entropy_at_298_K_J_mol_K": -174.9, "ωB97M-V_reaction_free_energy_at_1_bar_kJ_mol": {"100 °C": -113.0, "200 °C": -95.1, "300 °C": -77.3, "400 °C": -59.6}, "paths": [{"whole_spin": "singlet", "tries": 312, "path": "The lowest found. A lower one may exist.", "another_search": "Those tries were in two searches, of which the other found no path.", "stages": [{"no_barrier": "On the potential the free reactants can fall together into the product with no barrier. ωB97X-D3(BJ) single points at 20 places on that approach, from +3 to -204 kJ/mol over those molecules in their lowest spins, show none over 4 kJ/mol, though one between two of them wouldn't show, and that functional and basis tend to bind more than ωB97M-V does."}], "lowest_complexes_found": [{"what": "the reactants' complex", "enthalpy_over_the_free_reactants_at_298_K_kJ_mol": {"ωB97M-V": -135.3, "PW6B95-D3(BJ)": -131.9, "PBE0-D3(BJ)": -144.0, "r²SCAN-D4": -138.8, "range": "12.1 kJ/mol, 9% of their mean size", "signs": "agree"}, "entropy_at_298_K_J_mol_K": -165.1, "parting": ["Si–Si 2.32 Å, order 0.95"], "forming": ["Mo–Si 4.09 Å, order 0.00", "Mo–Si 2.50 Å, order 0.71"], "other_bonds_between_the_two": ["Mo–H 1.72 Å, order 0.59"], "charge_on_the_first_reactants_atoms_e": 0.25}]}], "rates": {"no_saddle": "The methods enter only by the reaction's free energy, so their agreement says nothing of the rate's error.", "°C": [100, 200, 300, 400], "log10_rate_constant_cm3_per_molecule_and_s": {"hard spheres": [-9.5, -9.4, -9.4, -9.4]}, "ωB97M-V_log10_chance_per_collision": [0.0, 0.0, 0.0, 0.0], "ωB97M-V_limited_at_300_°C_by": "the reactants' meeting, so this is only a ceiling, and the need to line up can make the real rate far lower"}, "doubts": ["A single product has to lose its energy in collisions, so at a reactor's low pressure the rate can be far lower, or the product may fall apart in another way.", "Some of these results are doubtful; see the notes after them."], "notes_on_the_results": {"doubts": ["The product's values are for its lowest isomer, whose new ligands are 132° apart. The path may end in a higher isomer that has them side by side, and no way between the two was sought."]}, "run_times": ["search over shapes, conformers and spins, with the learned potential OrbMol-v2, 2 runs (8 to 17 atoms): 16 to 126 s each on 4 vCPUs (AMD EPYC, Intel Xeon).", "ωB97X-D3(BJ) relaxations and vibrations, and single points in four functionals, in PySCF (17 atoms): 4,476 s on 8 vCPUs (AMD EPYC).", "ωB97X-D3(BJ) relaxations and vibrations, and single points in four functionals, in PySCF (8 atoms): 60 s on 4 vCPUs (AMD EPYC).", "search over shapes, conformers and spins, with the learned potential OrbMol-v2 (25 atoms): 101 s on 16 vCPUs (Intel Xeon).", "ωB97X-D3(BJ) relaxations and vibrations, and single points in four functionals, in PySCF (25 atoms): 4,993 s on 16 vCPUs (Intel Xeon).", "search for a reaction's path, with the learned potential OrbMol-v2, 2 runs (25 atoms): 986 to 1,908 s each on 16 vCPUs (AMD EPYC, Intel Xeon).", "ωB97X-D3(BJ) relaxation of a complex, its vibrations, and single points in four functionals, in PySCF, 2 runs (25 atoms): 4,372 to 4,785 s each on 16 vCPUs (AMD EPYC).", "ωB97X-D3(BJ) single points along a path, in PySCF (25 atoms): 1,310 s on 16 vCPUs (AMD EPYC)."]}